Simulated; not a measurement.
{"series": "Adsorption of the methylaluminium chlorides on α-cristobalite SiO₂(101) with 4.9 Si–H per nm², beyond DFT", "what_changes": "the number of Cl", "about": "These values are gathered from the members' own records, and the series may have further members that aren't given here. A pair of members is compared in the methods that have both. The methods disagree on it if two put it in opposite orders, each by more than any stated margin, and it's otherwise too close to tell if one is within that margin. Signs are counted likewise. A percentage is null where the mean size is within the margin. Agreement between methods doesn't show that they're right.", "quantities": [{"quantity": "adsorption energy, in eV", "methods_and_checks": ["Plane-wave PAW DFT, with one adsorbate in a periodic slab's cell. A learned potential proposed the poses, r²SCAN+rVV10 relaxed the best, and the other functionals took its lowest structure, which they relaxed again on metals and left as it was elsewhere, so another form may be lower in them. Each value is for the lowest structure found in which the adsorbate stays whole, counted from the clean slab and the free adsorbate, and is negative for binding. A member that reacted in every start, or in effect in its lowest structure, is missing. Reactions weren't searched for and no barrier was calculated, so a member with no remark on a lower product may be only metastable too. Members can also differ in their cell, as each one's coverage shows, and unlike surfaces in their slab's thickness and in how fully they're ended. The methods beyond DFT are single points on r²SCAN+rVV10's structures. The RPA takes the whole slab and PBEsol's orbitals, and rSE adds renormalised single excitations. A CCSD(T)-corrected value is RPA+rSE's on the slab, or failing that r²SCAN+rVV10's, plus CCSD(T)'s difference from it on a capped cluster."], "members": [{"member": "AlMe3", "note": "0.6 per nm²; Al bonded to the surface's O at 2.20 Å; counted from the monomer, though its vapour can be largely dimers; in r²SCAN+rVV10 its class is unchecked against measurements; in CCSD(T) its class is unchecked against measurements", "CCSD(T)-corrected": -0.5, "RPA+rSE": -0.56, "RPA": -0.39, "r²SCAN+rVV10": -0.58, "rev-vdW-DF2": -0.47, "RPBE-D3": -0.44, "HSE06-D3": -0.64, "ωB97M-V": -0.63}, {"member": "AlMe2Cl", "note": "0.6 per nm²; Al bonded to the surface's O at 2.12 Å; counted from the monomer, though its vapour can be largely dimers; in r²SCAN+rVV10 its class is unchecked against measurements; in CCSD(T) its class is unchecked against measurements", "CCSD(T)-corrected": -0.62, "RPA+rSE": -0.67, "RPA": -0.51, "r²SCAN+rVV10": -0.69, "rev-vdW-DF2": -0.57, "RPBE-D3": -0.54, "HSE06-D3": -0.77, "ωB97M-V": -0.75}, {"member": "AlCl3", "note": "0.6 per nm²; Al bonded to the surface's O at 1.98 Å; counted from the monomer, though its vapour can be largely dimers; in r²SCAN+rVV10 its class is unchecked against measurements; in CCSD(T) its class is unchecked against measurements", "CCSD(T)-corrected": -0.9, "RPA+rSE": -0.93, "RPA": -0.79, "r²SCAN+rVV10": -0.96, "rev-vdW-DF2": -0.82, "RPBE-D3": -0.79, "HSE06-D3": -1.07, "ωB97M-V": -1.03}], "agreement": {"margin": 0.05, "all methods": {"on_each_member's_sign": {"agree": 3, "disagree": 0}, "on_each_pair's_order": {"agree": 3, "disagree": 0}}, "RPA+rSE against CCSD(T)-corrected": {"on_each_member's_sign": {"agree": 3, "disagree": 0}, "on_each_pair's_order": {"agree": 3, "disagree": 0}, "mean_difference": -0.0467, "mean_absolute_difference_as_percent_of_the_mean_size": 6.9, "mean_absolute_difference_in_changes_between_members_as_percent_of_their_mean_size": 7.5}, "RPA against CCSD(T)-corrected": {"on_each_member's_sign": {"agree": 3, "disagree": 0}, "on_each_pair's_order": {"agree": 3, "disagree": 0}, "mean_difference": 0.11, "mean_absolute_difference_as_percent_of_the_mean_size": 16.3, "mean_absolute_difference_in_changes_between_members_as_percent_of_their_mean_size": 0.0}, "r²SCAN+rVV10 against CCSD(T)-corrected": {"on_each_member's_sign": {"agree": 3, "disagree": 0}, "on_each_pair's_order": {"agree": 3, "disagree": 0}, "mean_difference": -0.07, "mean_absolute_difference_as_percent_of_the_mean_size": 10.4, "mean_absolute_difference_in_changes_between_members_as_percent_of_their_mean_size": 5.0}, "rev-vdW-DF2 against CCSD(T)-corrected": {"on_each_member's_sign": {"agree": 3, "disagree": 0}, "on_each_pair's_order": {"agree": 3, "disagree": 0}, "mean_difference": 0.0533, "mean_absolute_difference_as_percent_of_the_mean_size": 7.9, "mean_absolute_difference_in_changes_between_members_as_percent_of_their_mean_size": 12.5}, "RPBE-D3 against CCSD(T)-corrected": {"on_each_member's_sign": {"agree": 3, "disagree": 0}, "on_each_pair's_order": {"agree": 3, "disagree": 0}, "mean_difference": 0.0833, "mean_absolute_difference_as_percent_of_the_mean_size": 12.4, "mean_absolute_difference_in_changes_between_members_as_percent_of_their_mean_size": 12.5}, "HSE06-D3 against CCSD(T)-corrected": {"on_each_member's_sign": {"agree": 3, "disagree": 0}, "on_each_pair's_order": {"agree": 3, "disagree": 0}, "mean_difference": -0.153, "mean_absolute_difference_as_percent_of_the_mean_size": 22.8, "mean_absolute_difference_in_changes_between_members_as_percent_of_their_mean_size": 7.5}, "ωB97M-V against CCSD(T)-corrected": {"on_each_member's_sign": {"agree": 3, "disagree": 0}, "on_each_pair's_order": {"agree": 3, "disagree": 0}, "mean_difference": -0.13, "mean_absolute_difference_as_percent_of_the_mean_size": 19.3, "mean_absolute_difference_in_changes_between_members_as_percent_of_their_mean_size": 0.0}}}]}